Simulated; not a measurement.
{"material": "P2/c MgWO₄(110) on I-42d CuBSe₂(110)", "family": "junctions of semiconductors and insulators", "design": {"substrate": "CuBSe2", "film": "MgWO4", "fit": 1}, "method": "One abrupt interface between two stoichiometric slabs in vacuum, at 0 K, with the film strained to the substrate. Indices are on the axes of each space group's standard setting. Each crystal was relaxed beforehand in r²SCAN+rVV10 in VASP. The learned potential PET-MAD ranked its faces and endings, and with D3 chose the arrangement, and but for magnetic metals and some other magnets set the film's thinning and inner displacements and each slab's far face, which DFT holds as they are. r²SCAN+rVV10 in our DFT code (PAW, 480 eV, dipole correction) relaxed up to 6 Å on each side of the interface, and the same atoms of each slab alone, for up to three pairs of endings. The values are those of the pair with the highest work of separation less the cost of its two cuts, which is the potential's less what the bare slabs gain in DFT. Band edges are those of the unstrained bulk crystals in HSE06, plus any spin–orbit shift from r²SCAN in VASP, lined up by the atoms' potentials in each slab's middle, and followed to the interface along any field there.", "check_against_measurements": {"summary": "The valence offsets were compared with published measurements on 103 pairs, whatever face was measured, and the conduction offsets on 40, many of them derived from measured gaps. They were 0.91 and 0.93 eV off (root mean square). Half of the valence offsets were within 0.38 eV, but 19 missed by over 1 eV, and the worst by 3.9 eV. Sorted afterwards, those with a face that is said to be made neutral by a partly filled plane, or with a warning of a field, did no better than predicting no change, and those with a gap of over 6 eV were about 1.2 eV off. The work and the dipole are unchecked. About a fifth of the library was added after this comparison: most of its magnets, ordered alloys and semimetals, every crystal of over 24 atoms, and those with Pr, Nd or a noble gas.", "properties": {"valence offset": {"bar": "missed, with a mean error in a change of 0.92 eV, against a bar of 0.35 and 1.76 for predicting no change", "least_change_taken_as_resolved": "0.95 eV"}, "conduction offset": {"bar": "missed, with a mean error in a change of 0.70 eV, against a bar of 0.35 and 1.42 for predicting no change", "least_change_taken_as_resolved": "0.95 eV"}}}, "known_limit": "Our DFT code often warns that a k-mesh, which is shifted off Γ, lacks the crystal's symmetry. For 107 bulk crystals with that warning, the HSE06 gaps were within 0.1 eV of VASP's. Its effect on the slabs is untested.", "warnings": ["Nothing tests how far the two crystals would react in time, or whether this interface could be grown. Other faces, endings or oxygen contents can give very different values."], "substrate": {"formula": "CuBSe2", "space_group": "I-42d", "lattice_lengths_A": [5.273, 5.273, 9.643], "face": "(110)", "cells_in_the_ending": 1, "outer_planes_before_relaxing": "CuBSe, Se at 0.3 Å, CuBSe at 2.0 Å, Se at 2.2 Å", "on_the_relaxed_bare_face": "each element's outermost atom lies at a depth of 0.0 Å for Se, 0.9 Å for Cu and 1.1 Å for B", "hse06_gap_eV": 2.34, "r2scan_rvv10_gap_without_spin_orbit_coupling_eV": 1.66, "spin_orbit_coupling_included": true, "bare_ionisation_energy_eV": 5.45, "bare_electron_affinity_eV": 3.1}, "film": {"formula": "MgWO4", "space_group": "P2/c", "lattice_lengths_A": [4.658, 5.651, 4.908], "face": "(110)", "cells_in_the_ending": 1, "outer_planes_before_relaxing": "MgWO₂, O₂ at 0.8 Å, O₂ at 2.0 Å, MgWO₂ at 2.7 Å", "on_the_relaxed_bare_face": "each element's outermost atom lies at a depth of 0.0 Å for O, 0.8 Å for Mg and 0.9 Å for W", "note": "The lattice lengths are the unstrained crystal's, and the bare levels the strained film's.", "hse06_gap_eV": 4.81, "r2scan_rvv10_gap_without_spin_orbit_coupling_eV": 3.78, "spin_orbit_coupling_included": true, "bare_ionisation_energy_eV": 8.67, "bare_electron_affinity_eV": 3.86}, "fit": "2 cells of MgWO₄(110) on 2 of CuBSe₂(110), with [1-10] along [1-10], in 71.9 Å² and 224 atoms; the film is strained by +1.8% and −1.8% in the plane and +0.1% along its normal", "values": {"valence_offset_eV": -3.53, "conduction_offset_eV": -1.06, "work_of_separation_J_per_m2": 0.64, "shortest_distance_across_A": 1.43, "interface_dipole_eV": -0.31, "alignment": "staggered (type II), with the lower conduction edge in MgWO₄ and the higher valence edge in CuBSe₂"}, "standard_errors": {}, "definitions": {"valence_offset_eV": "The film's valence edge less the substrate's.", "conduction_offset_eV": "The film's conduction edge less the substrate's.", "work_of_separation_J_per_m2": "The energy to part the interface into two relaxed slabs, with the film still strained.", "shortest_distance_across_A": "The shortest distance between an atom of the substrate and one of the film.", "interface_dipole_eV": "How far joining raises the film's levels against the substrate's, from where a common vacuum level puts them."}, "search": ["the learned potential PET-MAD, with D3's dispersion, relaxed 64 placings of 2 pairs of endings, and has a work of separation of 0.67 J/m² for this one", "CuBSe₂ ends, before relaxing and in one cell of its face, in CuBSe, Se at 0.3 Å, CuBSe at 2.0 Å, Se at 2.2 Å", "MgWO₄ ends, before relaxing and in one cell of its face, in MgWO₂, O₂ at 0.8 Å, O₂ at 2.0 Å, MgWO₂ at 2.7 Å"], "other_endings": ["in the same DFT with MgWO₄ ending in O, O at 1.1 Å, MgWO₂ at 1.8 Å, MgWO₂ at 2.8 Å (the cut goes through a plane of O₂, and leaves it partly filled, with O), which ranks 0.27 J/m² behind: valence offset −4.15 eV, conduction offset −1.68 eV, dipole −0.10 eV and work of separation 0.44 J/m², with a bare ionisation energy of 9.50 eV for MgWO₄ and O–B nearest across (its joined cell's furthest atom, of B, moved 0.73 Å; less sure, for charge in r²SCAN's own bands)"], "bonding": "shortest distance across 1.43 Å (O–B, the film's atom first); contacts within 1.17 times their covalent radii and 0.7 Å of both atoms' shortest: O–B 1.4 per nm² at 1.43 Å, O–Cu 2.8 per nm² at 2.03–2.23 Å, W–Se 1.4 per nm² at 2.77 Å, Mg–Se 1.4 per nm² at 2.80 Å", "structure": {"cell_A": [[4.562, 5.899, 0.0], [-7.628, 5.899, 0.0], [0.0, 0.0, 53.76]], "symbols": "Se Cu B Se Se Cu B Se Se Cu B Se Se Cu B Se Se Cu B Se Se Cu B Se Se Cu B Se Se Cu B Se Se Cu B Se Se Cu B Se Se Cu B Se Se Cu B Se Se Cu B Se Se Cu B Se Se Cu B Se Se Cu B Se Se Cu B Se Se Cu B Se Se Cu B Se Se Cu B Se O O Mg W O O O O W Mg O O O O Mg W O O O O W Mg O O O O Mg W O O O O W Mg O O O O Mg W O O O O W Mg O O O O Mg W O O O O W Mg O O O O Mg W O O O O W Mg O O O O Mg W O O O O W Mg O O O O Mg W O O O O W Mg O O O O Mg W O O O O W Mg O O O O Mg W O O O O W Mg O O O O Mg W O O O O W Mg O O O O Mg W O O O O W Mg O O", "substrate_atoms": 80, "positions_from_the_learned_potential_A": [[-2.4, 6.85, 6.52], [-4.2, 5.71, 7.45], [-2.07, 8.46, 7.52], [1.32, 3.39, 7.17], [-3.29, 9.52, 8.71], [-1.66, 6.12, 8.68], [-5.27, 8.84, 8.89], [-5.45, 6.77, 9.1], [1.47, 3.82, 10.59], [-2.26, 8.86, 10.77], [-4.59, 5.89, 10.77], [-2.6, 6.51, 10.9], [-5.64, 6.5, 12.45], [2.28, 2.95, 12.62], [-1.53, 5.9, 12.62], [-3.15, 9.72, 12.79], [-2.38, 6.77, 14.31], [-4.58, 5.9, 14.49], [-2.3, 8.85, 14.49], [1.22, 3.55, 14.66], [-3.36, 9.45, 16.18], [-1.53, 5.9, 16.35], [2.28, 2.95, 16.35], [-5.43, 6.77, 16.52], [1.43, 3.82, 18.04], [-2.3, 8.85, 18.21], [-4.58, 5.9, 18.21], [-2.59, 6.5, 18.39], [-5.66, 6.51, 19.89], [2.26, 2.97, 20.14], [-1.53, 5.9, 20.07], [-3.14, 9.7, 20.26], [-2.41, 6.73, 21.75], [-4.62, 5.88, 21.89], [-2.3, 8.81, 21.98], [1.28, 3.66, 22.18], [-3.27, 9.3, 23.76], [-2.98, 11.62, 23.56], [-5.36, 8.69, 23.91], [-5.41, 6.67, 23.97], [-0.87, 0.95, 6.52], [1.89, 5.71, 7.45], [-0.53, 2.56, 7.52], [-0.21, 9.29, 7.17], [-1.76, 3.62, 8.71], [-0.13, 0.22, 8.68], [-3.74, 2.94, 8.89], [0.65, 6.77, 9.1], [-4.63, 3.82, 10.59], [-0.73, 2.96, 10.77], [1.51, 5.89, 10.77], [3.5, 6.51, 10.9], [0.46, 6.5, 12.45], [-3.81, 2.95, 12.62], [-0.0, 0.0, 12.62], [-1.61, 3.82, 12.79], [-0.85, 0.87, 14.31], [1.51, 5.9, 14.49], [-0.77, 2.95, 14.49], [-0.31, 9.45, 14.66], [-1.83, 3.55, 16.18], [-0.0, 0.0, 16.35], [-3.81, 2.95, 16.35], [0.67, 6.77, 16.52], [-4.66, 3.82, 18.04], [-0.77, 2.95, 18.21], [1.51, 5.9, 18.21], [3.5, 6.5, 18.39], [0.45, 6.51, 19.91], [-3.78, 2.97, 20.06], [-3.09, 11.77, 20.08], [-1.58, 3.83, 20.23], [-0.86, 0.9, 21.72], [1.39, 6.15, 22.15], [-0.65, 2.99, 21.91], [-0.29, 9.41, 22.12], [-1.75, 3.33, 23.59], [-1.51, 5.75, 23.67], [1.01, 8.32, 23.21], [0.57, 6.78, 24.31], [1.83, 7.0, 47.04], [-0.44, 4.86, 47.24], [-1.78, 2.7, 46.4], [0.43, 6.08, 46.33], [-0.69, 7.38, 45.95], [-3.78, 5.38, 45.82], [0.84, 5.32, 44.75], [-2.68, 3.23, 44.71], [-3.28, 4.98, 44.16], [-1.12, 7.89, 44.08], [-1.73, 5.82, 43.93], [-0.65, 9.88, 43.93], [-0.52, 3.2, 43.12], [0.56, 7.31, 43.05], [-0.09, 5.2, 42.89], [-2.41, 2.2, 42.86], [-3.01, 3.93, 42.36], [-2.01, 7.9, 42.18], [-1.89, 1.71, 41.21], [-0.88, 5.65, 41.07], [-1.45, 7.39, 40.55], [-3.79, 4.38, 40.53], [0.11, 8.23, 40.35], [-3.37, 6.39, 40.32], [1.33, 5.59, 39.49], [-2.15, 3.75, 39.47], [1.75, 7.59, 39.28], [-0.59, 4.59, 39.26], [-1.16, 6.33, 38.75], [-4.71, 4.37, 38.6], [-0.06, 4.11, 37.61], [0.95, 8.05, 37.47], [-4.19, 3.89, 36.95], [-1.96, 6.78, 36.93], [-2.62, 4.73, 36.75], [-1.54, 8.79, 36.73], [-1.4, 2.09, 35.89], [-0.32, 6.15, 35.87], [-0.98, 4.09, 35.69], [1.24, 6.99, 35.67], [0.67, 8.73, 35.15], [-2.88, 6.77, 35.01], [1.77, 6.51, 34.02], [-1.78, 4.55, 33.87], [-2.36, 6.29, 33.36], [-0.13, 9.18, 33.33], [-0.79, 7.13, 33.15], [-4.27, 5.29, 33.13], [0.43, 4.49, 32.29], [-3.06, 2.65, 32.27], [0.85, 6.49, 32.09], [-1.49, 3.49, 32.07], [-2.07, 5.23, 31.55], [-1.05, 9.17, 31.41], [-0.94, 3.0, 30.41], [0.04, 6.93, 30.25], [-0.56, 8.66, 29.77], [-2.84, 5.67, 29.74], [-3.54, 3.55, 29.54], [-2.45, 7.67, 29.51], [2.23, 6.9, 28.67], [-1.24, 5.02, 28.65], [-1.82, 2.97, 28.53], [0.31, 5.9, 28.43], [-0.32, 7.6, 27.85], [-3.86, 5.6, 27.9], [0.84, 5.35, 26.85], [-2.5, 3.42, 26.73], [-3.49, 4.8, 26.34], [-1.23, 8.1, 26.08], [-2.46, 5.97, 25.43], [-4.92, 3.97, 25.63], [-1.98, 9.95, 47.04], [-4.26, 7.81, 47.24], [-5.6, 5.65, 46.4], [-3.38, 9.03, 46.33], [3.12, 4.43, 45.95], [0.04, 2.43, 45.82], [-2.97, 8.27, 44.75], [-6.49, 6.18, 44.71], [0.53, 2.03, 44.16], [2.69, 4.94, 44.08], [2.09, 2.87, 43.93], [3.17, 6.93, 43.93], [-4.33, 6.15, 43.12], [-3.25, 10.26, 43.05], [-3.91, 8.15, 42.89], [-6.23, 5.15, 42.86], [-6.82, 6.88, 42.36], [1.81, 4.95, 42.18], [-5.71, 4.66, 41.21], [-4.69, 8.6, 41.07], [2.36, 4.44, 40.55], [0.02, 1.43, 40.53], [3.93, 5.28, 40.35], [0.44, 3.44, 40.32], [-2.48, 8.54, 39.49], [-5.97, 6.7, 39.47], [-2.06, 10.54, 39.28], [-4.4, 7.54, 39.26], [-4.98, 9.28, 38.75], [-0.9, 1.42, 38.6], [-3.88, 7.06, 37.61], [-2.86, 11.0, 37.47], [-0.37, 0.94, 36.95], [1.85, 3.83, 36.93], [1.2, 1.78, 36.75], [2.27, 5.84, 36.73], [-5.22, 5.04, 35.89], [-4.14, 9.1, 35.87], [-4.8, 7.04, 35.69], [-2.57, 9.94, 35.67], [-3.15, 11.68, 35.15], [0.93, 3.82, 35.01], [-2.05, 9.46, 34.02], [-5.6, 7.5, 33.87], [1.46, 3.34, 33.36], [3.68, 6.23, 33.33], [3.02, 4.18, 33.15], [-0.46, 2.34, 33.13], [-3.39, 7.44, 32.29], [-6.87, 5.6, 32.27], [-2.97, 9.44, 32.09], [-5.3, 6.44, 32.07], [1.75, 2.28, 31.55], [2.76, 6.22, 31.41], [-4.74, 5.92, 30.45], [-3.75, 9.93, 30.25], [3.24, 5.74, 29.75], [0.98, 2.77, 29.79], [0.24, 0.71, 29.52], [1.37, 4.74, 29.5], [-1.58, 9.83, 28.7], [-5.09, 8.04, 28.69], [-5.68, 5.92, 28.68], [-3.5, 8.84, 28.46], [3.53, 4.67, 27.88], [-0.01, 2.66, 27.41], [-3.02, 8.36, 26.83], [-6.18, 6.39, 26.84], [0.55, 1.71, 26.02], [2.6, 5.01, 26.11], [1.72, 3.23, 25.16], [-0.86, 0.73, 25.48]], "relaxed_positions_A": [[-2.4, 6.85, 6.52], [-4.2, 5.71, 7.45], [-2.07, 8.46, 7.52], [1.32, 3.39, 7.17], [-3.29, 9.52, 8.71], [-1.66, 6.12, 8.68], [-5.27, 8.84, 8.89], [-5.45, 6.77, 9.1], [1.47, 3.82, 10.59], [-2.26, 8.86, 10.77], [-4.59, 5.89, 10.77], [-2.6, 6.51, 10.9], [-5.64, 6.5, 12.45], [2.28, 2.95, 12.62], [-1.53, 5.9, 12.62], [-3.15, 9.72, 12.79], [-2.38, 6.77, 14.31], [-4.58, 5.9, 14.49], [-2.3, 8.85, 14.49], [1.22, 3.55, 14.66], [-3.36, 9.45, 16.18], [-1.53, 5.9, 16.35], [2.28, 2.95, 16.35], [-5.43, 6.77, 16.52], [1.43, 3.82, 18.04], [-2.3, 8.85, 18.21], [-4.58, 5.9, 18.21], [-2.59, 6.5, 18.39], [-5.66, 6.51, 19.9], [2.28, 2.97, 20.12], [-1.53, 5.9, 20.07], [-3.13, 9.7, 20.27], [-2.4, 6.74, 21.77], [-4.59, 5.86, 21.9], [-2.28, 8.82, 21.97], [1.29, 3.67, 22.17], [-3.25, 9.34, 23.77], [-2.97, 11.71, 23.65], [-5.38, 8.72, 23.92], [-5.37, 6.7, 23.98], [-0.87, 0.95, 6.52], [1.89, 5.71, 7.45], [-0.53, 2.56, 7.52], [-0.21, 9.29, 7.17], [-1.76, 3.62, 8.71], [-0.13, 0.22, 8.68], [-3.74, 2.94, 8.89], [0.65, 6.77, 9.1], [-4.63, 3.82, 10.59], [-0.73, 2.96, 10.77], [1.51, 5.89, 10.77], [3.5, 6.51, 10.9], [0.46, 6.5, 12.45], [-3.81, 2.95, 12.62], [0.0, 0.0, 12.62], [-1.61, 3.82, 12.79], [-0.85, 0.87, 14.31], [1.51, 5.9, 14.49], [-0.77, 2.95, 14.49], [-0.31, 9.45, 14.66], [-1.83, 3.55, 16.18], [0.0, 0.0, 16.35], [-3.81, 2.95, 16.35], [0.67, 6.77, 16.52], [-4.66, 3.82, 18.04], [-0.77, 2.95, 18.21], [1.51, 5.9, 18.21], [3.5, 6.5, 18.39], [0.45, 6.51, 19.92], [-3.77, 2.97, 20.06], [-3.08, 11.77, 20.07], [-1.58, 3.84, 20.23], [-0.86, 0.9, 21.73], [1.39, 6.13, 22.17], [-0.65, 3.0, 21.9], [-0.27, 9.41, 22.12], [-1.72, 3.32, 23.59], [-1.46, 5.75, 23.67], [1.03, 8.32, 23.2], [0.62, 6.79, 24.33], [1.84, 6.99, 47.03], [-0.43, 4.85, 47.23], [-1.77, 2.7, 46.39], [0.44, 6.08, 46.32], [-0.68, 7.38, 45.94], [-3.77, 5.38, 45.8], [0.85, 5.31, 44.73], [-2.67, 3.23, 44.69], [-3.27, 4.98, 44.15], [-1.11, 7.88, 44.07], [-1.72, 5.81, 43.92], [-0.64, 9.88, 43.91], [-0.51, 3.2, 43.11], [0.57, 7.3, 43.04], [-0.08, 5.19, 42.88], [-2.4, 2.19, 42.84], [-3.0, 3.93, 42.35], [-2.0, 7.89, 42.16], [-1.88, 1.71, 41.19], [-0.87, 5.65, 41.05], [-1.44, 7.39, 40.53], [-3.78, 4.38, 40.51], [0.12, 8.23, 40.33], [-3.36, 6.38, 40.31], [1.34, 5.59, 39.47], [-2.14, 3.74, 39.45], [1.76, 7.59, 39.27], [-0.58, 4.58, 39.25], [-1.15, 6.32, 38.73], [-4.7, 4.37, 38.59], [-0.05, 4.11, 37.6], [0.96, 8.05, 37.45], [-4.18, 3.89, 36.94], [-1.95, 6.78, 36.92], [-2.61, 4.73, 36.73], [-1.53, 8.78, 36.71], [-1.39, 2.09, 35.88], [-0.31, 6.14, 35.85], [-0.97, 4.09, 35.67], [1.25, 6.98, 35.65], [0.68, 8.72, 35.13], [-2.87, 6.77, 34.99], [1.78, 6.5, 34.0], [-1.77, 4.55, 33.86], [-2.35, 6.29, 33.34], [-0.12, 9.18, 33.32], [-0.78, 7.13, 33.14], [-4.26, 5.28, 33.12], [0.44, 4.49, 32.28], [-3.05, 2.64, 32.26], [0.86, 6.49, 32.08], [-1.48, 3.48, 32.06], [-2.06, 5.22, 31.54], [-1.04, 9.17, 31.39], [-0.93, 2.99, 30.41], [0.04, 6.92, 30.25], [-0.54, 8.65, 29.75], [-2.83, 5.66, 29.71], [-3.52, 3.53, 29.52], [-2.44, 7.66, 29.51], [2.24, 6.89, 28.66], [-1.22, 5.0, 28.65], [-1.78, 2.95, 28.47], [0.32, 5.89, 28.41], [-0.31, 7.59, 27.85], [-3.84, 5.59, 27.89], [0.86, 5.33, 26.85], [-2.46, 3.44, 26.7], [-3.47, 4.81, 26.32], [-1.22, 8.08, 26.0], [-2.46, 6.0, 25.43], [-4.9, 3.99, 25.61], [-1.97, 9.94, 47.03], [-4.25, 7.8, 47.23], [-5.59, 5.65, 46.39], [-3.37, 9.03, 46.32], [3.13, 4.43, 45.94], [0.05, 2.43, 45.8], [-2.96, 8.26, 44.73], [-6.48, 6.18, 44.69], [0.54, 2.03, 44.15], [2.7, 4.93, 44.07], [2.1, 2.86, 43.92], [3.18, 6.93, 43.91], [-4.32, 6.14, 43.11], [-3.24, 10.25, 43.04], [-3.9, 8.14, 42.88], [-6.22, 5.14, 42.84], [-6.81, 6.88, 42.35], [1.82, 4.94, 42.16], [-5.7, 4.66, 41.19], [-4.68, 8.6, 41.05], [2.37, 4.44, 40.53], [0.03, 1.43, 40.51], [3.94, 5.28, 40.33], [0.45, 3.44, 40.31], [-2.47, 8.54, 39.47], [-5.96, 6.69, 39.45], [-2.05, 10.54, 39.27], [-4.39, 7.53, 39.25], [-4.97, 9.27, 38.73], [-0.89, 1.42, 38.59], [-3.87, 7.05, 37.6], [-2.85, 11.0, 37.45], [-0.36, 0.94, 36.94], [1.86, 3.83, 36.92], [1.21, 1.78, 36.73], [2.28, 5.83, 36.71], [-5.21, 5.04, 35.88], [-4.13, 9.09, 35.85], [-4.79, 7.04, 35.67], [-2.56, 9.93, 35.65], [-3.14, 11.67, 35.13], [0.94, 3.82, 34.99], [-2.04, 9.45, 34.0], [-5.59, 7.5, 33.86], [1.47, 3.34, 33.34], [3.69, 6.23, 33.32], [3.03, 4.18, 33.14], [-0.45, 2.33, 33.12], [-3.38, 7.43, 32.28], [-6.86, 5.59, 32.26], [-2.96, 9.44, 32.08], [-5.29, 6.43, 32.06], [1.76, 2.27, 31.54], [2.77, 6.22, 31.39], [-4.73, 5.91, 30.44], [-3.75, 9.91, 30.25], [3.25, 5.72, 29.74], [0.99, 2.75, 29.73], [0.25, 0.69, 29.52], [1.38, 4.73, 29.51], [-1.57, 9.83, 28.7], [-5.06, 8.01, 28.68], [-5.67, 5.91, 28.66], [-3.48, 8.83, 28.44], [3.54, 4.66, 27.88], [0.05, 2.62, 27.43], [-2.98, 8.35, 26.83], [-6.22, 6.3, 26.84], [0.57, 1.66, 26.01], [2.61, 4.98, 26.07], [1.72, 3.25, 25.17], [-0.86, 0.71, 25.49]], "largest_force_eV_per_A": 0.037}, "run_times": ["structure search with the learned potential PET-MAD and D3 (224 atoms): 538 s on 16 vCPUs (Intel Xeon).", "r²SCAN+rVV10 potentials and edges of a bulk crystal in our DFT code, 2 runs (8 to 12 atoms): 5 to 9 s each on 16 vCPUs (AMD EPYC).", "HSE06 band edges of a bulk crystal in our DFT code, 2 runs (8 to 12 atoms): 13 to 15 s each on 16 vCPUs (AMD EPYC).", "r²SCAN+rVV10 relaxation of a slab in our DFT code, 5 runs (80 to 224 atoms): 81 to 1,752 s each on 16 vCPUs (AMD EPYC).", "r²SCAN+rVV10 single point of a slab in our DFT code, 5 runs (80 to 224 atoms): 64 to 430 s each on 16 vCPUs (AMD EPYC)."]}